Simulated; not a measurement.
{"series": "Wet etching by F⁻ with NH₄⁺, with 3 further water molecules: M–H with three M′H₃ groups", "what_changes": "the elements M and M′", "about": "These values are gathered from the members' own records, and the series may have further members that aren't given here. A pair of members is compared in the methods that have both. The methods disagree on it if two put it in opposite orders, each by more than any stated margin, and it's otherwise too close to tell if one is within that margin. Signs are counted likewise. A percentage is null where the mean size is within the margin. Agreement between methods doesn't show that they're right.", "quantities": [{"quantity": "the free-energy barrier at 25 °C, in kJ/mol, as the largest rise from the separate reactants, their complex or an intermediate", "methods_and_checks": ["Each cluster is a free molecule, whose name gives the bond that breaks after a dash, or as atoms 1 and 2 of its SMILES, and one step's rate isn't a film's etch rate. The functionals' values are def2-TZVPD single points by PySCF 2.15.1, in SMD water unless another continuum is named, on B3LYP-D4's structures, which a learned potential proposed, and with B3LYP-D4's vibrations. Any CCSD(T) is Psi4 1.11's DLPNO, with MP2's correction to the basis limit and ωB97M-V's solvation. The separate reactants are the cluster alone, and the etchant with its waters, each at 1 mol/L but for water, which is pure. Every method's barrier is along the path whose top is the lowest found by ωB97M-V, though it may start from a minimum beside that path, and every method's highest free energy is on that same path, which needn't be the lowest by the other methods. These calculations missed their check against measurements. ωB97M-V's barriers are 13 kJ/mol (17%) off on average for molecules in water, and order 49 of 53 clearly different pairs rightly, but its differences are about as far off as the measured ones are large. Against films' etch rates it's 27 kJ/mol (30%) off for Si, Ge and their compounds, and 44 (54%) too low for metals' oxides. It orders only 24 of 35 clear pairs of films rightly, and wrongly makes nitride faster than silica in dilute HF, and Ge slower than Si in H₂O₂.", "The etchant's parts start together, and the cost of bringing them together from a dilute bath is left out."], "members": [{"member": "Si(SiH₃)₃–H", "note": "Associative. Its zero leaves out the coming together of F⁻ and NH₄⁺ from a dilute bath, whose free energy is −6 kJ/mol by ωB97M-V at 1 mol/L, from three waters round each.", "ωB97M-V": 112.4, "PBE0-D3(BJ)": 106.8, "r²SCAN-D4": 99.6, "LC-ωPBE-D3(BJ)": 119.2, "ωB97M-V in C-PCM": 110.0}, {"member": "Si(GeH₃)₃–H", "note": "Associative. Its zero leaves out the coming together of F⁻ and NH₄⁺ from a dilute bath, whose free energy is −6 kJ/mol by ωB97M-V at 1 mol/L, from three waters round each.", "ωB97M-V": 117.2, "PBE0-D3(BJ)": 111.0, "r²SCAN-D4": 103.2, "LC-ωPBE-D3(BJ)": 123.3, "ωB97M-V in C-PCM": 113.2}, {"member": "Ge(SiH₃)₃–H", "note": "Direct. Its zero leaves out the coming together of F⁻ and NH₄⁺ from a dilute bath, whose free energy is −6 kJ/mol by ωB97M-V at 1 mol/L, from three waters round each.", "ωB97M-V": 164.3, "PBE0-D3(BJ)": 158.1, "r²SCAN-D4": 148.7, "LC-ωPBE-D3(BJ)": 173.3, "ωB97M-V in C-PCM": 163.0}, {"member": "Ge(GeH₃)₃–H", "note": "Direct. Its zero leaves out the coming together of F⁻ and NH₄⁺ from a dilute bath, whose free energy is −6 kJ/mol by ωB97M-V at 1 mol/L, from three waters round each.", "ωB97M-V": 162.0, "PBE0-D3(BJ)": 154.1, "r²SCAN-D4": 144.7, "LC-ωPBE-D3(BJ)": 169.6, "ωB97M-V in C-PCM": 164.2}], "agreement": {"margin": 4.0, "all methods": {"on_each_member's_sign": {"agree": 4, "disagree": 0}, "on_each_pair's_order": {"agree": 4, "disagree": 0, "too_close_to_tell": 2}}, "PBE0-D3(BJ) against ωB97M-V": {"on_each_member's_sign": {"agree": 4, "disagree": 0}, "on_each_pair's_order": {"agree": 5, "disagree": 0, "too_close_to_tell": 1}, "mean_difference": -6.48, "mean_absolute_difference_as_percent_of_the_mean_size": 4.7, "mean_absolute_difference_in_changes_between_members_as_percent_of_their_mean_size": 3.4}, "r²SCAN-D4 against ωB97M-V": {"on_each_member's_sign": {"agree": 4, "disagree": 0}, "on_each_pair's_order": {"agree": 4, "disagree": 0, "too_close_to_tell": 2}, "mean_difference": -14.9, "mean_absolute_difference_as_percent_of_the_mean_size": 10.7, "mean_absolute_difference_in_changes_between_members_as_percent_of_their_mean_size": 7.5}, "LC-ωPBE-D3(BJ) against ωB97M-V": {"on_each_member's_sign": {"agree": 4, "disagree": 0}, "on_each_pair's_order": {"agree": 5, "disagree": 0, "too_close_to_tell": 1}, "mean_difference": 7.37, "mean_absolute_difference_as_percent_of_the_mean_size": 5.3, "mean_absolute_difference_in_changes_between_members_as_percent_of_their_mean_size": 4.7}, "ωB97M-V in C-PCM against ωB97M-V": {"on_each_member's_sign": {"agree": 4, "disagree": 0}, "on_each_pair's_order": {"agree": 4, "disagree": 0, "too_close_to_tell": 2}, "mean_difference": -1.38, "mean_absolute_difference_as_percent_of_the_mean_size": 1.8, "mean_absolute_difference_in_changes_between_members_as_percent_of_their_mean_size": 9.8}}}, {"quantity": "the path's highest free energy above the separate reactants at 25 °C, in kJ/mol", "methods_and_checks": ["Each cluster is a free molecule, whose name gives the bond that breaks after a dash, or as atoms 1 and 2 of its SMILES, and one step's rate isn't a film's etch rate. The functionals' values are def2-TZVPD single points by PySCF 2.15.1, in SMD water unless another continuum is named, on B3LYP-D4's structures, which a learned potential proposed, and with B3LYP-D4's vibrations. Any CCSD(T) is Psi4 1.11's DLPNO, with MP2's correction to the basis limit and ωB97M-V's solvation. The separate reactants are the cluster alone, and the etchant with its waters, each at 1 mol/L but for water, which is pure. Every method's barrier is along the path whose top is the lowest found by ωB97M-V, though it may start from a minimum beside that path, and every method's highest free energy is on that same path, which needn't be the lowest by the other methods. These calculations missed their check against measurements. ωB97M-V's barriers are 13 kJ/mol (17%) off on average for molecules in water, and order 49 of 53 clearly different pairs rightly, but its differences are about as far off as the measured ones are large. Against films' etch rates it's 27 kJ/mol (30%) off for Si, Ge and their compounds, and 44 (54%) too low for metals' oxides. It orders only 24 of 35 clear pairs of films rightly, and wrongly makes nitride faster than silica in dilute HF, and Ge slower than Si in H₂O₂.", "The etchant's parts start together, and the cost of bringing them together from a dilute bath is left out."], "members": [{"member": "Si(SiH₃)₃–H", "ωB97M-V": 112.4, "PBE0-D3(BJ)": 106.8, "r²SCAN-D4": 99.6, "LC-ωPBE-D3(BJ)": 119.2, "ωB97M-V in C-PCM": 110.0}, {"member": "Si(GeH₃)₃–H", "ωB97M-V": 117.2, "PBE0-D3(BJ)": 111.0, "r²SCAN-D4": 103.2, "LC-ωPBE-D3(BJ)": 123.3, "ωB97M-V in C-PCM": 113.2}, {"member": "Ge(SiH₃)₃–H", "ωB97M-V": 164.3, "PBE0-D3(BJ)": 158.1, "r²SCAN-D4": 148.7, "LC-ωPBE-D3(BJ)": 173.3, "ωB97M-V in C-PCM": 163.0}, {"member": "Ge(GeH₃)₃–H", "ωB97M-V": 162.0, "PBE0-D3(BJ)": 154.1, "r²SCAN-D4": 144.7, "LC-ωPBE-D3(BJ)": 169.6, "ωB97M-V in C-PCM": 164.2}], "agreement": {"margin": 4.0, "all methods": {"on_each_member's_sign": {"agree": 4, "disagree": 0}, "on_each_pair's_order": {"agree": 4, "disagree": 0, "too_close_to_tell": 2}}, "PBE0-D3(BJ) against ωB97M-V": {"on_each_member's_sign": {"agree": 4, "disagree": 0}, "on_each_pair's_order": {"agree": 5, "disagree": 0, "too_close_to_tell": 1}, "mean_difference": -6.48, "mean_absolute_difference_as_percent_of_the_mean_size": 4.7, "mean_absolute_difference_in_changes_between_members_as_percent_of_their_mean_size": 3.4}, "r²SCAN-D4 against ωB97M-V": {"on_each_member's_sign": {"agree": 4, "disagree": 0}, "on_each_pair's_order": {"agree": 4, "disagree": 0, "too_close_to_tell": 2}, "mean_difference": -14.9, "mean_absolute_difference_as_percent_of_the_mean_size": 10.7, "mean_absolute_difference_in_changes_between_members_as_percent_of_their_mean_size": 7.5}, "LC-ωPBE-D3(BJ) against ωB97M-V": {"on_each_member's_sign": {"agree": 4, "disagree": 0}, "on_each_pair's_order": {"agree": 5, "disagree": 0, "too_close_to_tell": 1}, "mean_difference": 7.37, "mean_absolute_difference_as_percent_of_the_mean_size": 5.3, "mean_absolute_difference_in_changes_between_members_as_percent_of_their_mean_size": 4.7}, "ωB97M-V in C-PCM against ωB97M-V": {"on_each_member's_sign": {"agree": 4, "disagree": 0}, "on_each_pair's_order": {"agree": 4, "disagree": 0, "too_close_to_tell": 2}, "mean_difference": -1.38, "mean_absolute_difference_as_percent_of_the_mean_size": 1.8, "mean_absolute_difference_in_changes_between_members_as_percent_of_their_mean_size": 9.8}}}]}